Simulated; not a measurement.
{"subject": "Diffusion of P in place of Si, with one Si vacancy, along the (131) twin boundary of TiSi2 (C54)", "series": ["Vacancies, alone or with a guest, diffusing along the (131) twin boundary of TiSi2 (C54), in which the moving element changes", "Diffusion of P in place of Si, with one Si vacancy, along grain boundaries of TiSi2 (C54), in which the boundary changes"], "method": "Plane-wave PAW r²SCAN, at a cutoff of 360 eV, with no spin–orbit coupling, zero-point energy, tunnelling or entropy. The periodic cell has 144 sites and one defect, 8.3 Å from its images. Its size is fixed, as are the atoms at its second boundary, 13.7 Å away. The perfect crystal's cell has 96 sites, and meshes that are about as dense. A learned potential proposed the defect's forms and the hops between them, some of several atoms at once, within about 4.5 Å of the boundary. An optimiser of ours then relaxed on r²SCAN's forces the forms that might be lowest, and the forms and saddles of the lowest routes, aiming at 0.03 eV/Å, on 5 k-points and with a Gaussian smearing of 0.25 eV. Those runs had no spin. It passed by those of the host's hops that the potential, corrected by the case's DFT results, put about 0.3 eV or more under their route's top. Hops in which atoms pass from site to site in a ring round the cell, or that take an antisite about half its width from the rest of the defect, were left out. Each relaxed hop was traced from end to end, in steps that move no atom by more than about 1 Å, so a short one may have no points but its ends and its top. No frequencies were calculated. Each energy is a single point on 27 k-points, with a search for lower electronic states, extrapolated from a smearing of 0.15 eV. There the program solves a few k-points and interpolates to the rest, and the search's trials take a coarser mesh. The other methods are such single points on r²SCAN's deciding structures, on 27 k-points, scaled to their own volume of TiSi2: PBEsol (330 eV, lengths × 0.996) and RPBE (330 eV, lengths × 1.0114). Lengths, charges and moments are r²SCAN's. A route is a chain of hops that carries P on without end, at least partly along the named direction, and its migration barrier is its highest point over that defect's lowest form. A guest and its vacancy or extra atom travel together, within about half the cell's width, so routes on which they part are left out. Of the host's atoms only Si was sent from site to site, so forms and routes with antisites weren't sought, though any that turned up count. They could raise or lower the barrier. Each migration barrier counts from the lowest state in its own cell, so where the boundary binds the mover it can have a higher one than the crystal and still carry more.", "known_errors": "In random cases without a gap, a second search, twice as hard and on another potential, changed the easiest direction's value by 0.03 eV on average (2% of the mean value), and by over 0.1 eV in 4 of 32, and the other direction's by 0.02 eV on average (1% of the mean value), and by over 0.1 eV in 3 of 32. In tests, mostly of metals' grain boundaries, a new search in a cell of about twice the area changed the easiest direction's value by 0.15 eV on average (8% of the mean value), and by over 0.1 eV in 7 of 12, and the other direction's by 0.13 eV on average (6% of the mean value), and by over 0.1 eV in 3 of 11. One ordered boundary or interface at 0 K isn't a real one, which is more disordered and has many routes. ", "lab_check": "Too few measurements could be compared to pass or fail our migration barriers in conducting compounds. The mean error of r²SCAN was 1.56 eV for 3 loosely measured activation energies of guests in films of TiN (205% of their size, with all of ours too high). Such measurements disagree widely, and a film may have open gaps between its grains.", "clean_boundary": {"method": "r²SCAN", "crystal": "C54", "disorientation_deg": 66.71, "energy_J_m2": 0.543, "excess_volume_A": -0.03, "work_of_separation_J_m2": 3.09, "roomiest_hole_radius_A": 1.89, "roomiest_hole_radius_in_the_bulk_A": 1.74, "repeat_in_coincidence_cells": 1, "found_by": "A search of 1,175 trials on interatomic potentials, ranked by the learned PET-MAD, varied the grains' slide, the boundary's number of atoms and its repeat, at the crystal's composition. r²SCAN relaxed the lowest candidates, and this is the lowest of those that ended soundly, or the simplest that ties with it."}, "in_the_perfect_crystal": [{"defect": "P in place of Si, with one Si vacancy", "searched": {"PET-MAD": {"starts": 48, "forms": 21, "paths": 62}, "r²SCAN": {"forms": 9, "paths": 7}}, "forms": [{"form": "A", "P": {"neighbours_A": {"Si": [2.48, 2.64, 2.84, 2.87], "Ti": [2.49, 2.51, 2.61, 2.71, 2.77]}, "next_atom_beyond_those_A": 3.18, "Voronoi_volume_A3": 15.2, "from_the_nearest_Si_site_A": 0.06, "Bader_charge_e": -1.21}, "emptiest_Si_site_before_it_was_emptied": {"neighbours_A": {"Si": [2.52, 2.52, 2.67, 2.79, 2.79, 3.19, 3.19, 3.19, 3.19], "Ti": [2.55, 2.55, 2.74, 2.74, 2.78]}, "next_atom_beyond_those_A": 4.18, "Voronoi_volume_A3": 13.9}, "nearest_atom_to_that_site_now_A": 2.48, "P_to_that_A": 2.54, "over_the_lowest_form_eV": {"r²SCAN": 0.0}}, {"form": "B", "P": {"neighbours_A": {"Si": [2.47, 2.6, 2.73, 2.92], "Ti": [2.48, 2.51, 2.65, 2.7, 2.79]}, "next_atom_beyond_those_A": 3.16, "Voronoi_volume_A3": 14.8, "from_the_nearest_Si_site_A": 0.11, "Bader_charge_e": -1.23}, "emptiest_Si_site_before_it_was_emptied": {"neighbours_A": {"Si": [2.52, 2.52, 2.67, 2.79, 2.79, 3.19, 3.19, 3.19, 3.19], "Ti": [2.55, 2.55, 2.74, 2.74, 2.78]}, "next_atom_beyond_those_A": 4.18, "Voronoi_volume_A3": 13.9}, "nearest_atom_to_that_site_now_A": 2.52, "P_to_that_A": 2.69, "over_the_lowest_form_eV": {"r²SCAN": 0.01}}, {"form": "C", "P": {"neighbours_A": {"Si": [2.29, 2.29], "Ti": [2.48, 2.48, 2.54, 2.82, 2.84]}, "next_atom_beyond_those_A": 3.6, "Voronoi_volume_A3": 16.4, "from_the_nearest_Si_site_A": 1.47, "Bader_charge_e": -1.69}, "emptiest_Si_site_before_it_was_emptied": {"neighbours_A": {"Si": [2.52, 2.52, 2.67, 2.79, 2.79, 3.19, 3.19, 3.19, 3.19], "Ti": [2.55, 2.55, 2.74, 2.74, 2.78]}, "next_atom_beyond_those_A": 4.18, "Voronoi_volume_A3": 13.9}, "nearest_atom_to_that_site_now_A": 1.5, "P_to_that_A": 1.5, "over_the_lowest_form_eV": {"r²SCAN": 0.2}}, {"form": "D", "P": {"neighbours_A": {"Ti": [2.5, 2.5, 2.67, 2.67, 2.74], "Si": [2.53, 2.54, 2.64, 2.89, 2.89, 3.19, 3.2, 3.25, 3.25]}, "next_atom_beyond_those_A": 4.13, "Voronoi_volume_A3": 13.8, "from_the_nearest_Si_site_A": 0.06, "Bader_charge_e": -1.18}, "emptiest_Si_site_before_it_was_emptied": {"neighbours_A": {"Si": [2.52, 2.52, 2.67, 2.79, 2.79, 3.19, 3.19, 3.19, 3.19], "Ti": [2.55, 2.55, 2.74, 2.74, 2.78]}, "next_atom_beyond_those_A": 4.18, "Voronoi_volume_A3": 13.9}, "nearest_atom_to_that_site_now_A": 2.52, "P_to_that_A": 5.61, "over_the_lowest_form_eV": {"r²SCAN": 0.26}}, {"form": "E", "P": {"neighbours_A": {"Ti": [2.49, 2.5, 2.67, 2.7, 2.75], "Si": [2.53, 2.55, 2.66, 2.88, 2.93]}, "next_atom_beyond_those_A": 3.21, "Voronoi_volume_A3": 13.9, "from_the_nearest_Si_site_A": 0.03, "Bader_charge_e": -1.17}, "emptiest_Si_site_before_it_was_emptied": {"neighbours_A": {"Si": [2.52, 2.52, 2.67, 2.79, 2.79, 3.19, 3.19, 3.19, 3.19], "Ti": [2.55, 2.55, 2.74, 2.74, 2.78]}, "next_atom_beyond_those_A": 4.18, "Voronoi_volume_A3": 13.9}, "nearest_atom_to_that_site_now_A": 2.5, "P_to_that_A": 4.78, "over_the_lowest_form_eV": {"r²SCAN": 0.26}}], "main_hops": [{"hop": 1, "between_forms": ["B", "C"], "atoms_that_move_A": [["P", 1.37]], "P_at_the_top": {"neighbours_A": {"Si": [2.31, 2.56], "Ti": [2.47, 2.49, 2.54, 2.55]}, "next_atom_beyond_those_A": 3.2, "Voronoi_volume_A3": 16.1, "Bader_charge_e": -1.35}, "top_over_its_two_ends_eV": {"r²SCAN": [0.32, 0.13]}, "top_over_the_lowest_form_eV": {"r²SCAN": 0.33}}, {"hop": 2, "between_forms": ["E", "D"], "atoms_that_move_A": [["Si", 2.61]], "Si_at_the_top": {"neighbours_A": {"Si": [2.3, 2.42], "Ti": [2.51, 2.52, 2.57, 2.71]}, "next_atom_beyond_those_A": 3.19, "Voronoi_volume_A3": 16.7, "Bader_charge_e": -0.74}, "top_over_its_two_ends_eV": {"r²SCAN": [0.35, 0.36]}, "top_over_the_lowest_form_eV": {"r²SCAN": 0.61}}], "lowest_route_in_any_direction": {"hops_in_a_repeat": 12, "repeat_A": 4.78, "highest_hop": 2, "migration_barrier_eV": {"r²SCAN": 0.61, "PBEsol": 0.67, "RPBE": 0.6}}}], "at_the_boundary": [{"defect": "P in place of Si, with one Si vacancy", "searched": {"PET-MAD": {"starts": 292, "forms": 280, "paths": 639}, "r²SCAN": {"forms": 69, "paths": 46, "further_tops_looked_at": 45}}, "forms": [{"form": "A", "P": {"height_A": 1.12, "neighbours_A": {"Si": [2.44, 2.5], "Ti": [2.46, 2.53, 2.54, 2.57, 2.64]}, "next_atom_beyond_those_A": 3.09, "Voronoi_volume_A3": 14.8, "from_the_nearest_Si_site_A": 0.11, "Bader_charge_e": -1.39}, "emptiest_Si_site_before_it_was_emptied": {"height_A": 0.4, "neighbours_A": {"Si": [2.51, 2.68, 2.72, 2.98, 3.13], "Ti": [2.52, 2.59, 2.6, 2.62, 2.71, 2.74]}, "next_atom_beyond_those_A": 3.17, "Voronoi_volume_A3": 14.1}, "nearest_atom_to_that_site_now_A": 2.44, "P_to_that_A": 2.44, "over_the_lowest_form_eV": {"r²SCAN": 0.0}}, {"form": "B", "P": {"height_A": 1.41, "neighbours_A": {"Si": [2.39, 2.7], "Ti": [2.45, 2.48, 2.49, 2.63, 2.65]}, "next_atom_beyond_those_A": 2.99, "Voronoi_volume_A3": 14.5, "from_the_nearest_Si_site_A": 0.13, "Bader_charge_e": -1.34}, "emptiest_Si_site_before_it_was_emptied": {"height_A": 0.45, "neighbours_A": {"Si": [2.45, 2.54, 2.56, 2.61, 2.94, 2.98], "Ti": [2.57, 2.67, 2.69, 2.73]}, "next_atom_beyond_those_A": 3.15, "Voronoi_volume_A3": 14.1}, "nearest_atom_to_that_site_now_A": 2.32, "P_to_that_A": 2.85, "over_the_lowest_form_eV": {"r²SCAN": 0.22}}, {"form": "C", "P": {"height_A": 1.46, "neighbours_A": {"Si": [2.44, 2.46, 2.51, 2.55], "Ti": [2.54, 2.58, 2.58, 2.58]}, "next_atom_beyond_those_A": 3.11, "Voronoi_volume_A3": 13.9, "from_the_nearest_Si_site_A": 0.09, "Bader_charge_e": -1.25}, "emptiest_Si_site_before_it_was_emptied": {"height_A": 1.54, "neighbours_A": {"Si": [2.42, 2.61, 2.92, 2.94, 2.96], "Ti": [2.49, 2.51, 2.57, 2.62, 2.69]}, "next_atom_beyond_those_A": 3.13, "Voronoi_volume_A3": 14.0}, "nearest_atom_to_that_site_now_A": 2.07, "P_to_that_A": 2.9, "over_the_lowest_form_eV": {"r²SCAN": 0.27}}, {"form": "D", "P": {"height_A": 0.43, "neighbours_A": {"Si": [2.4, 2.56, 2.62, 2.65], "Ti": [2.5, 2.64, 2.65, 2.68]}, "next_atom_beyond_those_A": 2.97, "Voronoi_volume_A3": 14.6, "from_the_nearest_Si_site_A": 0.11, "Bader_charge_e": -1.2}, "emptiest_Si_site_before_it_was_emptied": {"height_A": 1.54, "neighbours_A": {"Si": [2.42, 2.61, 2.92, 2.94, 2.96], "Ti": [2.49, 2.51, 2.57, 2.62, 2.69]}, "next_atom_beyond_those_A": 3.13, "Voronoi_volume_A3": 14.0}, "nearest_atom_to_that_site_now_A": 2.12, "P_to_that_A": 2.85, "over_the_lowest_form_eV": {"r²SCAN": 0.29}}, {"form": "E", "P": {"height_A": 1.46, "neighbours_A": {"Si": [2.38, 2.76, 2.95, 3.01], "Ti": [2.44, 2.5, 2.5, 2.61, 2.61]}, "next_atom_beyond_those_A": 3.03, "Voronoi_volume_A3": 14.6, "from_the_nearest_Si_site_A": 0.16, "Bader_charge_e": -1.34}, "emptiest_Si_site_before_it_was_emptied": {"height_A": 1.42, "neighbours_A": {"Si": [2.44, 2.5, 2.53, 2.58], "Ti": [2.62, 2.63, 2.64, 2.68]}, "next_atom_beyond_those_A": 2.96, "Voronoi_volume_A3": 13.8}, "nearest_atom_to_that_site_now_A": 2.41, "P_to_that_A": 2.92, "over_the_lowest_form_eV": {"r²SCAN": 0.79}}, {"form": "F", "P": {"height_A": 0.45, "neighbours_A": {"Si": [2.4, 2.55, 2.64, 2.65], "Ti": [2.49, 2.63, 2.65, 2.67]}, "next_atom_beyond_those_A": 2.99, "Voronoi_volume_A3": 14.5, "from_the_nearest_Si_site_A": 0.12, "Bader_charge_e": -1.19}, "emptiest_Si_site_before_it_was_emptied": {"height_A": 3.66, "neighbours_A": {"Si": [2.51, 2.53, 2.61, 2.64, 2.76], "Ti": [2.55, 2.57, 2.69, 2.77, 2.78]}, "next_atom_beyond_those_A": 3.17, "Voronoi_volume_A3": 13.7}, "nearest_atom_to_that_site_now_A": 1.35, "P_to_that_A": 4.75, "host_atoms_well_off_their_sites": 1, "over_the_lowest_form_eV": {"r²SCAN": 0.79}}, {"form": "G", "P": {"height_A": 0.5, "neighbours_A": {"Si": [2.42, 2.56, 2.6, 2.68], "Ti": [2.49, 2.62, 2.63, 2.64]}, "next_atom_beyond_those_A": 3.05, "Voronoi_volume_A3": 14.0, "from_the_nearest_Si_site_A": 0.08, "Bader_charge_e": -1.17}, "emptiest_Si_site_before_it_was_emptied": {"height_A": 4.16, "neighbours_A": {"Si": [2.51, 2.53, 2.77, 2.78, 2.78, 2.92, 3.15, 3.19, 3.21], "Ti": [2.55, 2.55, 2.74, 2.74, 2.83]}, "next_atom_beyond_those_A": 4.18, "Voronoi_volume_A3": 13.9}, "nearest_atom_to_that_site_now_A": 2.39, "P_to_that_A": 5.61, "over_the_lowest_form_eV": {"r²SCAN": 1.26}}], "main_hops": [{"hop": 1, "between_forms": ["one that isn't listed", "G"], "atoms_that_move_A": [["Si", 2.66]], "Si_at_the_top": {"height_A": 2.59, "neighbours_A": {"Si": [2.36, 2.4, 2.65, 2.85], "Ti": [2.55, 2.64, 2.7, 2.91]}, "next_atom_beyond_those_A": 3.08, "Voronoi_volume_A3": 16.1, "Bader_charge_e": -0.56}, "top_over_the_lowest_form_eV": {"r²SCAN": 1.54}}, {"hop": 2, "between_forms": ["D", "B"], "atoms_that_move_A": [["P", 2.76]], "P_at_the_top": {"height_A": 0.45, "neighbours_A": {"Si": [2.26, 2.37, 2.39], "Ti": [2.46, 2.5, 2.65]}, "next_atom_beyond_those_A": 3.14, "Voronoi_volume_A3": 16.1, "Bader_charge_e": -1.51}, "top_over_its_two_ends_eV": {"r²SCAN": [1.26, 1.32]}, "top_over_the_lowest_form_eV": {"r²SCAN": 1.54}}, {"hop": 3, "between_forms": ["G", "F"], "atoms_that_move_A": [["Si", 2.34], ["Si", 1.2]], "Si_at_the_top": {"height_A": 3.82, "neighbours_A": {"Ti": [2.46, 2.5], "Si": [2.57, 2.63, 2.69, 2.7, 2.82]}, "next_atom_beyond_those_A": 3.27, "Voronoi_volume_A3": 16.9, "Bader_charge_e": -0.34}, "top_over_its_two_ends_eV": {"r²SCAN": [0.32, 0.79]}, "top_over_the_lowest_form_eV": {"r²SCAN": 1.59}}, {"hop": 4, "between_forms": ["one that isn't listed", "one that isn't listed"], "atoms_that_move_A": [["Si", 2.63], ["Si", 2.04]], "Si_at_the_top": {"height_A": 2.01, "neighbours_A": {"Si": [2.32, 2.39, 2.99], "Ti": [2.49, 2.49, 2.54, 2.82, 3.03]}, "next_atom_beyond_those_A": 3.43, "Voronoi_volume_A3": 15.9, "Bader_charge_e": -0.74}, "top": "A saddle that converged only to 0.16 eV/Å.", "top_over_the_lowest_form_eV": {"r²SCAN": 1.75}}, {"hop": 5, "between_forms": ["one that isn't listed", "one that isn't listed"], "atoms_that_move_A": [["Si", 2.22]], "Si_at_the_top": {"height_A": 1.35, "neighbours_A": {"Si": [2.39, 2.79, 2.85, 2.96, 2.99], "Ti": [2.45, 2.53, 2.94]}, "next_atom_beyond_those_A": 3.44, "Voronoi_volume_A3": 17.8, "Bader_charge_e": -0.41}, "top_over_the_lowest_form_eV": {"r²SCAN": 1.78}}, {"hop": 6, "between_forms": ["one that isn't listed", "one that isn't listed"], "atoms_that_move_A": [["P", 2.2]], "P_at_the_top": {"height_A": 2.36, "neighbours_A": {"Ti": [2.41, 2.41], "Si": [2.47, 2.57, 2.62, 2.71]}, "next_atom_beyond_those_A": 3.03, "Voronoi_volume_A3": 16.6, "Bader_charge_e": -1.08}, "top_over_the_lowest_form_eV": {"r²SCAN": 1.79}}, {"hop": 7, "between_forms": ["E", "C"], "atoms_that_move_A": [["P", 2.86]], "P_at_the_top": {"height_A": 1.16, "neighbours_A": {"Si": [2.31, 2.37, 2.51], "Ti": [2.51, 2.51]}, "next_atom_beyond_those_A": 2.79, "Voronoi_volume_A3": 16.3, "Bader_charge_e": -1.35}, "top_over_its_two_ends_eV": {"r²SCAN": [1.05, 1.57]}, "top_over_the_lowest_form_eV": {"r²SCAN": 1.84}}], "lowest_route_along_[10-1]": {"hops_in_a_repeat": 22, "repeat_A": {"[10-1]": 4.88, "normal to [10-1]": 0.0}, "highest_hop": 3, "migration_barrier_eV": {"r²SCAN": 1.59, "PBEsol": 1.59, "RPBE": 1.47}}, "lowest_route_along_the_normal_to_[10-1]": {"hops_in_a_repeat": 22, "repeat_A": {"[10-1]": 3.51, "normal to [10-1]": 7.48}, "highest_hop": 7, "migration_barrier_eV": {"r²SCAN": 1.84, "PBEsol": 1.71, "RPBE": 1.68}}}], "result": {"in the perfect crystal": {"migration_barrier_eV": {"r²SCAN": 0.61, "PBEsol": 0.67, "RPBE": 0.6}}, "along [10-1]": {"migration_barrier_eV": {"r²SCAN": 1.59, "PBEsol": 1.59, "RPBE": 1.47}}, "along the normal to [10-1]": {"migration_barrier_eV": {"r²SCAN": 1.84, "PBEsol": 1.71, "RPBE": 1.68}}, "segregation_energy_eV_negative_if_bound": {"r²SCAN": -1.41, "PBEsol": -1.31, "RPBE": -1.25}, "easiest_top_over_the_lowest_state_in_the_perfect_crystal_eV": {"r²SCAN": 0.18, "PBEsol": 0.29, "RPBE": 0.22}, "easiest_direction_less_the_perfect_crystal_eV": {"r²SCAN": 0.97, "PBEsol": 0.93, "RPBE": 0.86}, "agreement": "The methods agree on the sign. In r²SCAN, PBEsol and RPBE the migration barrier is higher along the boundary. They span 0.11 eV, or 11% of the largest.", "with_the_segregation_energy_counted": {"about": "That difference plus the segregation energy is the change in the activation energy of the flux that this defect carries, while it's dilute and in equilibrium with the perfect crystal. A strongly bound one soon fills its sites, and then gains less. Another defect may carry more.", "easiest_direction_less_the_perfect_crystal_eV": {"r²SCAN": -0.43, "PBEsol": -0.38, "RPBE": -0.38}, "agreement": "The methods agree on the sign. In r²SCAN, PBEsol and RPBE that flux has a lower activation energy along the boundary. They span 0.05 eV, or 12% of the largest."}, "log10_rates": {"about": "The common logarithm of (kT/h) exp(−E/kT), per second, with that migration barrier as E. The prefactor is assumed, and entropies and correlation are left out, so it may be off by a few powers of ten. It's for a defect that is already there.", "at_100_C": {"easiest direction": {"r²SCAN": -8.6, "PBEsol": -8.6, "RPBE": -7.0, "spread": 1.6}, "perfect crystal": {"r²SCAN": 4.7, "PBEsol": 3.8, "RPBE": 4.8, "spread": 1.0}}, "at_400_C": {"easiest direction": {"r²SCAN": 1.2, "PBEsol": 1.2, "RPBE": 2.1, "spread": 0.9}, "perfect crystal": {"r²SCAN": 8.6, "PBEsol": 8.1, "RPBE": 8.7, "spread": 0.6}}}}, "structures": {"of": "P in place of Si, with one Si vacancy, at the boundary, relaxed in r²SCAN", "cell_A": [[6.2638, 7.4844, 0.0], [-3.5063, 7.4844, 0.0], [0.0, 0.0, 27.4326]], "boundary_at_z_A": 13.72, "symbols": "Ti Ti Ti Ti Ti Ti Ti Ti Si Si Si Si Si Si Si Si Si Si Si Si Si Si Si Si Ti Ti Ti Ti Ti Ti Ti Ti Ti Ti Ti Ti Ti Ti Ti Ti Ti Ti Ti Ti Ti Ti Ti Ti Ti Ti Ti Ti Ti Ti Ti Ti Ti Ti Ti Ti Ti Ti Ti Ti Si Si Si Si Si Si Si Si Si Si Si Si Si Si Si Si Si Si Si Si Si Si Si Si Si Si Si Si Si Si Si Si Si Si Si Si Si Si Si Si Si Si Si Si Si Si Si Si Si Si Si Si Si Si Si Si Si Si Si Si Si Si Si Si Si Si Si Si Si Si Si Si Si Si Si Si Si Si P", "lowest_form_A": [[1.4, 2.96, 0.41], [2.74, 5.87, 0.96], [4.99, 6.91, 25.63], [3.79, 4.06, 26.09], [2.78, 10.45, 0.41], [4.12, 13.36, 0.96], [6.37, 14.4, 25.63], [5.17, 11.55, 26.09], [5.22, 5.35, 0.4], [2.6, 0.58, 0.45], [0.2, 0.77, 0.92], [3.83, 3.39, 1.12], [1.33, 4.38, 25.55], [2.51, 1.89, 25.68], [2.54, 6.44, 25.9], [4.92, 1.69, 26.01], [6.6, 12.84, 0.4], [3.98, 8.06, 0.45], [1.58, 8.26, 0.92], [5.21, 10.88, 1.12], [2.71, 11.86, 25.55], [3.89, 9.37, 25.68], [3.92, 13.92, 25.9], [6.3, 9.17, 26.01], [5.12, 6.97, 2.63], [5.02, 2.37, 3.24], [2.58, 3.5, 5.0], [3.84, 6.37, 5.55], [0.03, 0.01, 7.29], [1.29, 2.88, 7.86], [3.73, 4.01, 9.56], [5.01, 6.86, 10.14], [1.19, 0.54, 11.96], [2.46, 3.47, 12.43], [4.87, 4.57, 14.15], [3.59, 1.73, 14.69], [1.16, 0.53, 16.35], [1.28, 5.14, 16.9], [3.69, 3.99, 18.68], [2.43, 1.12, 19.24], [6.22, 7.47, 20.96], [4.97, 4.61, 21.53], [2.51, 3.47, 23.24], [1.23, 0.61, 23.86], [6.5, 14.45, 2.63], [6.4, 9.85, 3.24], [3.96, 10.99, 5.0], [5.22, 13.85, 5.56], [1.41, 7.49, 7.28], [2.67, 10.36, 7.85], [5.13, 11.47, 9.59], [6.38, 14.36, 10.18], [2.57, 8.06, 11.94], [3.83, 10.9, 12.38], [6.34, 12.02, 14.16], [4.95, 9.19, 14.59], [2.54, 8.02, 16.34], [2.65, 12.66, 16.9], [5.08, 11.47, 18.67], [3.81, 8.61, 19.24], [7.6, 14.96, 20.97], [6.34, 12.09, 21.53], [3.89, 10.95, 23.24], [2.61, 8.09, 23.86], [2.57, 1.94, 2.67], [1.44, 4.5, 2.74], [3.88, 4.82, 3.24], [2.68, 7.36, 3.3], [1.4, 5.98, 4.97], [3.75, 1.02, 5.02], [1.31, 1.36, 5.53], [5.02, 3.88, 5.58], [3.73, 2.48, 7.23], [2.57, 5.02, 7.31], [5.01, 5.36, 7.81], [2.47, 0.4, 7.89], [2.56, 6.49, 9.54], [4.88, 1.52, 9.59], [2.43, 1.87, 10.1], [1.3, 4.39, 10.16], [4.9, 3.09, 11.9], [3.73, 5.62, 11.97], [3.61, 1.05, 12.24], [1.32, 5.8, 12.28], [3.7, 6.98, 14.17], [6.12, 6.86, 14.48], [3.71, 5.57, 16.32], [4.88, 3.01, 16.49], [2.42, 2.67, 16.89], [3.61, 0.15, 17.01], [4.87, 1.52, 18.67], [2.51, 6.47, 18.71], [4.96, 6.14, 19.19], [1.25, 3.6, 19.27], [2.52, 5.0, 20.92], [3.69, 2.46, 21.0], [1.25, 2.12, 21.5], [3.78, 7.08, 21.57], [3.67, 0.99, 23.24], [1.36, 5.95, 23.27], [3.81, 5.59, 23.77], [4.95, 3.08, 23.83], [3.95, 9.43, 2.67], [2.82, 11.98, 2.74], [5.25, 12.31, 3.24], [4.06, 14.84, 3.31], [2.78, 13.46, 4.98], [5.13, 8.51, 5.02], [2.68, 8.84, 5.52], [6.4, 11.37, 5.59], [5.12, 9.97, 7.24], [3.95, 12.5, 7.31], [6.38, 12.84, 7.83], [3.85, 7.89, 7.88], [3.96, 13.96, 9.55], [6.27, 9.01, 9.62], [3.8, 9.35, 10.07], [2.68, 11.87, 10.13], [6.32, 10.51, 11.95], [5.12, 13.09, 12.02], [5.02, 8.45, 12.16], [2.7, 13.25, 12.26], [2.47, 9.64, 14.17], [5.11, 14.49, 14.19], [7.48, 14.31, 14.55], [3.85, 11.64, 14.81], [5.11, 13.07, 16.35], [6.26, 10.45, 16.4], [3.82, 10.16, 16.9], [4.98, 7.65, 16.98], [6.25, 9.01, 18.63], [3.9, 13.95, 18.71], [6.34, 13.62, 19.2], [2.64, 11.1, 19.26], [3.9, 12.49, 20.92], [5.07, 9.95, 21.0], [2.63, 9.6, 21.5], [5.16, 14.56, 21.57], [5.05, 8.47, 23.24], [2.74, 13.44, 23.27], [5.19, 13.08, 23.77], [6.33, 10.56, 23.83], [2.46, 3.99, 14.84]], "top_of_the_easiest_route_A": [[1.4, 2.96, 0.41], [2.74, 5.87, 0.96], [4.99, 6.91, 25.63], [3.79, 4.06, 26.09], [2.78, 10.45, 0.41], [4.12, 13.36, 0.96], [6.37, 14.4, 25.63], [5.17, 11.55, 26.09], [5.22, 5.35, 0.4], [2.6, 0.58, 0.45], [0.2, 0.77, 0.92], [3.83, 3.39, 1.12], [1.33, 4.38, 25.55], [2.51, 1.89, 25.68], [2.54, 6.44, 25.9], [4.92, 1.69, 26.01], [6.6, 12.84, 0.4], [3.98, 8.06, 0.45], [1.58, 8.26, 0.92], [5.21, 10.88, 1.12], [2.71, 11.86, 25.55], [3.89, 9.37, 25.68], [3.92, 13.92, 25.9], [6.3, 9.17, 26.01], [5.13, 6.97, 2.63], [5.02, 2.37, 3.23], [2.58, 3.5, 5.0], [3.84, 6.38, 5.56], [0.04, 0.01, 7.29], [1.31, 2.88, 7.85], [3.72, 4.02, 9.56], [5.02, 6.79, 10.1], [1.13, 0.58, 12.03], [2.47, 3.44, 12.37], [4.86, 4.58, 14.15], [3.58, 1.65, 14.62], [1.16, 0.53, 16.34], [1.26, 5.14, 16.92], [3.68, 3.98, 18.7], [2.42, 1.12, 19.23], [6.22, 7.47, 20.97], [4.96, 4.6, 21.53], [2.51, 3.46, 23.24], [1.23, 0.61, 23.86], [6.51, 14.46, 2.63], [6.4, 9.85, 3.24], [3.96, 10.99, 5.0], [5.24, 13.86, 5.55], [1.42, 7.49, 7.27], [2.69, 10.4, 7.79], [5.1, 11.41, 9.58], [6.4, 14.36, 10.15], [2.61, 8.01, 12.13], [3.81, 10.98, 12.41], [6.25, 12.04, 14.16], [4.93, 9.13, 14.54], [2.55, 8.01, 16.32], [2.63, 12.64, 16.93], [5.06, 11.47, 18.69], [3.8, 8.61, 19.24], [7.6, 14.95, 20.97], [6.34, 12.09, 21.53], [3.89, 10.95, 23.24], [2.61, 8.09, 23.86], [2.57, 1.94, 2.67], [1.44, 4.5, 2.73], [3.87, 4.82, 3.24], [2.68, 7.36, 3.3], [1.41, 5.98, 4.96], [3.76, 1.03, 5.02], [1.32, 1.35, 5.52], [5.02, 3.89, 5.57], [3.77, 2.47, 7.28], [2.57, 5.03, 7.3], [5.02, 5.34, 7.78], [2.51, 0.42, 7.94], [2.56, 6.51, 9.54], [3.64, 1.03, 12.1], [2.41, 1.83, 10.1], [1.27, 4.39, 10.15], [4.91, 3.05, 11.93], [3.72, 5.58, 11.92], [1.3, 5.77, 12.27], [1.09, 2.16, 14.16], [6.13, 6.83, 14.47], [2.45, 4.12, 14.83], [3.7, 5.56, 16.41], [4.84, 3.01, 16.45], [2.4, 2.68, 16.92], [3.61, 0.15, 16.99], [4.86, 1.51, 18.67], [2.5, 6.47, 18.72], [4.95, 6.13, 19.21], [1.24, 3.6, 19.27], [2.51, 5.0, 20.92], [3.68, 2.46, 21.0], [1.24, 2.12, 21.5], [3.78, 7.08, 21.57], [3.67, 0.98, 23.24], [1.36, 5.95, 23.27], [3.81, 5.59, 23.77], [4.95, 3.08, 23.83], [3.96, 9.43, 2.67], [2.82, 11.98, 2.73], [5.25, 12.31, 3.24], [4.06, 14.85, 3.31], [2.78, 13.47, 4.98], [5.14, 8.51, 5.02], [2.69, 8.85, 5.51], [6.41, 11.37, 5.58], [5.13, 9.98, 7.24], [3.97, 12.51, 7.31], [6.38, 12.84, 7.83], [3.86, 7.95, 7.9], [3.97, 13.93, 9.55], [6.34, 8.93, 9.53], [2.73, 9.11, 9.89], [2.67, 11.79, 10.12], [6.31, 10.64, 11.99], [5.1, 13.13, 11.98], [4.92, 8.88, 11.47], [2.65, 13.28, 12.24], [2.47, 9.71, 14.18], [5.1, 14.42, 14.2], [7.5, 14.26, 14.53], [3.83, 11.66, 14.84], [5.09, 13.06, 16.4], [6.2, 10.48, 16.42], [3.78, 10.15, 16.92], [4.99, 7.63, 17.0], [6.24, 9.0, 18.66], [3.89, 13.96, 18.72], [6.33, 13.62, 19.21], [2.62, 11.08, 19.27], [3.89, 12.48, 20.92], [5.06, 9.94, 21.0], [2.62, 9.6, 21.5], [5.16, 14.56, 21.57], [5.05, 8.47, 23.24], [2.74, 13.44, 23.27], [5.19, 13.08, 23.77], [6.33, 10.56, 23.83], [3.76, 6.96, 14.2]]}, "run_times": ["search for forms and paths on the learned potential PET-MAD, 2 runs (143 atoms): 47 to 2,496 s each on 16 vCPUs (AMD EPYC 9755, Intel Xeon).", "r²SCAN relaxations of forms, paths and saddles in the DFT code, 30 runs (143 atoms): 9 to 182 s each on one H100.", "force constants on the learned potential PET-MAD, from which DFT's optimiser starts, 25 runs (143 atoms): 36 to 355 s each on 8 vCPUs (AMD EPYC, AMD EPYC 9755, Intel Xeon).", "search for forms and paths on the learned potential PET-MAD, 20 runs (95 to 143 atoms): 2 to 322 s each on 8 vCPUs (AMD EPYC, AMD EPYC 9755, Intel Xeon).", "r²SCAN relaxations of forms, paths and saddles in the DFT code, 13 runs (95 to 143 atoms): 205 to 3,684 s each on 8 vCPUs (AMD EPYC 9755, Intel Xeon).", "r²SCAN single point, with a search for lower electronic states, in the DFT code, 14 runs (143 atoms): 28 to 39 s each on one H100.", "PBEsol stresses of the perfect crystal, for its lattice, in the DFT code (6 atoms): 76 s on 16 vCPUs (AMD EPYC).", "PBEsol single point, with a search for lower electronic states, in the DFT code, 5 runs (143 atoms): 18 to 23 s each on one H100.", "RPBE stresses of the perfect crystal, for its lattice, in the DFT code (6 atoms): 59 s on 16 vCPUs (AMD EPYC).", "RPBE single point, with a search for lower electronic states, in the DFT code, 5 runs (143 atoms): 18 to 39 s each on one H100.", "r²SCAN single point, with a search for lower electronic states, in the DFT code (144 atoms): 28 s on one H200.", "PBEsol single point, with a search for lower electronic states, in the DFT code (144 atoms): 19 s on one H200.", "RPBE single point, with a search for lower electronic states, in the DFT code (144 atoms): 22 s on one H200.", "r²SCAN single point, with a search for lower electronic states, in the DFT code, 8 runs (95 to 96 atoms): 278 to 581 s each on 8 vCPUs (AMD EPYC, Intel Xeon).", "PBEsol single point, with a search for lower electronic states, in the DFT code, 4 runs (95 to 96 atoms): 115 to 227 s each on 8 vCPUs (AMD EPYC, AMD EPYC 9755).", "RPBE single point, with a search for lower electronic states, in the DFT code, 4 runs (95 to 96 atoms): 99 to 197 s each on 8 vCPUs (AMD EPYC, AMD EPYC 9755, Intel Xeon 6975P-C)."]}